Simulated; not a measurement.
{"formula": "Sr2P2TeO9", "space_group": "P-1", "property": "effective masses", "method": {"name": "r²SCAN without spin–orbit coupling or phonons, as the bare bands' conductivity masses, averaged over each edge's carriers at 300 K", "program": "The DFT code and BoltzTraP2 26.3.1", "known_error": "We have no test on bands as narrow as its holes', whose masses depend strongly on the functional, and whose real carriers often hop as small polarons, while in our tests the electrons' masses of 12 semiconductors were 8% off HSE06's."}, "notes": ["A carrier's mass is the harmonic mean over directions.", "The distance to the next band is the least at one k-point, among the states within 0.1 eV of the edge.", "Spin–orbit coupling on its heavy atoms can change the masses markedly.", "Coordinates of k are in the reciprocal axes of the conventional cell.", "The remaining notes are on the crystal's structure and ground state.", "The gap in r²SCAN is typically 20 to 30% too narrow, by our tests."], "structure": {"cell": {"a": 6.703, "b": 7.269, "c": 8.617, "alpha": 77.71, "beta": 78.83, "gamma": 72.8}, "sites": [["Sr", "2i", 0.1, 0.3766, 0.2433], ["Sr", "2i", 0.3723, 0.8016, 0.4228], ["P", "2i", 0.1327, 0.1309, 0.6383], ["P", "2i", 0.3757, 0.518, 0.8161], ["Te", "2i", 0.344, 0.8959, 0.9576], ["O", "2i", 0.0554, 0.6906, 0.356], ["O", "2i", 0.0667, 0.9406, 0.6711], ["O", "2i", 0.1871, 0.54, 0.9447], ["O", "2i", 0.2816, 0.149, 0.4785], ["O", "2i", 0.2793, 0.1216, 0.7678], ["O", "2i", 0.3243, 0.5267, 0.6496], ["O", "2i", 0.3692, 0.0807, 0.1028], ["O", "2i", 0.4502, 0.6754, 0.15], ["O", "2i", 0.4842, 0.686, 0.8078]], "relaxed_in": "r²SCAN", "starting_structure": "a guess, made by putting other elements into another crystal's structure, and relaxing or resizing it with learned potentials"}, "values": {"electron_mass_mₑ": 1.8, "electron_masses_by_direction_mₑ": {"at 16° from [1−10]": 0.96, "at 11° from [110]": 1.7, "normal to the ab plane": 31}, "electron_density_of_states_mass_mₑ": 2.5, "effective_density_of_conduction_states_at_300_K_per_cm3": 1e+20, "conduction_bottom_at": "zone-boundary point k = (0.5, 0.5, 0)", "distance_to_the_next_conduction_band_eV": 1.14, "hole_mass_mₑ": 5.3, "hole_masses_by_direction_mₑ": {"at 16° from the normal to the ac plane": 3.0, "at 8° from [10−1]": 6.2, "at 10° from [111]": 14}, "hole_density_of_states_mass_mₑ": 5.6, "effective_density_of_valence_states_at_300_K_per_cm3": 3.3e+20, "valence_top_at": "zone-boundary point k = (0.5, 0.5, 0.5)", "distance_to_the_next_valence_band_eV": 0.11}, "ground_state": {"method": "r²SCAN", "program": "dft", "energy_above_hull_meV_per_atom": 0, "magnetic_order": "none"}, "run_times": {"this_property": ["r²SCAN single point with band energies, 5 runs (28 atoms, 32 k-points): from 16 s (bands at 71 k-points) to 62 s (bands at 320 k-points) on 16 vCPUs (AMD EPYC), summing to 3.4 min.", "BoltzTraP2, band interpolation and Boltzmann transport (28 atoms, 6 bands, 600 irreducible k-points): 10 s on 4 vCPUs (Intel Xeon).", "Together these used 55 vCPU-minutes."]}}